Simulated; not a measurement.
{"series": "The size of a vacancy of Si in crystals with a gap, at the charge -2", "what_changes": "the host", "about": "These values are gathered from the members' own records, and the series may have further members that aren't given here. A pair of members is compared in the methods that have both. The methods disagree on it if two put it in opposite orders, each by more than any stated margin, and it's otherwise too close to tell if one is within that margin. Signs are counted likewise. A percentage is null where the mean size is within the margin. Agreement between methods doesn't show that they're right.", "quantities": [{"quantity": "the relaxation volume with the Fermi level tied to the valence band's edge, in Å³", "methods_and_checks": ["Plane-wave PAW DFT, from supercells' stresses, with each method on its own lattice. Against measurements, and as a share of their mean size, HSE06 missed the volumes of 12 dopants in Si, Ge, GaAs and diamond by 20% on average, the pressure shifts of 16 levels in Si, Ge, GaAs and InP by 19%, and the traceless dipoles of 6 defects in Si and diamond by 26%, with every clear sign right. Most of those levels' shifts are largely the band's own. No other host was checked, and so no oxide or nitride."], "members": [{"member": "4H-SiC", "HSE06": 3.6, "DD-r²SCAN": 3.6, "r²SCAN": 3.5}, {"member": "β-Si3N4", "HSE06": -1.2, "DD-r²SCAN": -1.2, "r²SCAN": -1.0}], "agreement": {"margin": 0.7, "all methods": {"on_each_member's_sign": {"agree": 2, "disagree": 0}, "on_each_pair's_order": {"agree": 1, "disagree": 0}}, "DD-r²SCAN against HSE06": {"on_each_member's_sign": {"agree": 2, "disagree": 0}, "on_each_pair's_order": {"agree": 1, "disagree": 0}, "mean_difference": 0.0, "mean_absolute_difference_as_percent_of_the_mean_size": 0.0, "mean_absolute_difference_in_changes_between_members_as_percent_of_their_mean_size": 0.0}, "r²SCAN against HSE06": {"on_each_member's_sign": {"agree": 2, "disagree": 0}, "on_each_pair's_order": {"agree": 1, "disagree": 0}, "mean_difference": 0.05, "mean_absolute_difference_as_percent_of_the_mean_size": 6.3, "mean_absolute_difference_in_changes_between_members_as_percent_of_their_mean_size": 6.3}}}]}